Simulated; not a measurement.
{"formula": "SrMgZn", "space_group": "P4/nmm", "property": "Bader charges", "method": {"name": "r²SCAN, with Bader's analysis of the density", "program": "our DFT code", "known_error": "In our tests on over 100 crystals, our DFT code's and VASP's mean charges of an element differed by 0.01 e in the median, and by about 0.3 e at most, in perchlorates, where our DFT code's match a calculation with all the electrons."}, "notes": ["A Bader charge is not an oxidation state: in a salt it's usually smaller, and in an alloy it also counts how the atoms share the space.", "Our own script averages the atoms' charges, and gives any maximum of the density on a bond between two like atoms of a non-metal or metalloid to those atoms.", "Electrons between the atoms, as in an electride, count as an atom's unless the density has a maximum there."], "caution": "The crystal's structure or ground state is in some doubt; see the notes after the results.", "structure": {"origin_choice": 2, "cell": {"a": 4.563, "c": 8.089}, "sites": [["Sr", "2c", 0.25, 0.25, 0.3428], ["Mg", "2a", 0.75, 0.25, 0], ["Zn", "2c", 0.25, 0.25, 0.782]], "relaxed_in": "r²SCAN", "starting_structure": "a guess, made by putting other elements into another crystal's structure, and relaxing or resizing it with learned potentials"}, "values": {"mean_charges_e": {"Sr": 1.25, "Mg": 1.1, "Zn": -2.35}, "mean_basin_volumes_Å3": {"Sr": 24.1, "Mg": 11.9, "Zn": 48.2}}, "ground_state": {"method": "r²SCAN", "program": "our DFT code", "energy_above_hull_meV_per_atom": 3, "magnetic_order": "none"}, "notes_on_the_results": {"notes": ["The remaining notes are on the crystal's structure and ground state.", "Learned potentials relaxed some other structures of this formula and put them higher, and DFT didn't calculate them, so one may still be lower."]}, "run_times": {"this_property": ["Our DFT code, r²SCAN single point with Bader charges (6 atoms, 512 k-points): 14 s on 4 vCPUs (AMD EPYC)."]}}